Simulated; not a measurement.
{"formula": "La6Al2GeS14", "space_group": "P3", "property": "elastic stiffness", "method": {"name": "r²SCAN, from the stresses under strains of about 1% with the atoms relaxed, at 0 K", "program": "dft", "known_error": "In our tests of r²SCAN on semiconductors and insulators without moments, the bulk modulus was typically 6% from the measured one (167 crystals), and the shear modulus 4%, mostly too high (57)."}, "notes": ["The constants are the independent ones, in Voigt's notation, with x along a and y in the plane of a and b.", "The first three moduli are a polycrystal's, as Hill's means of Reuss's and Voigt's bounds, and they give the sound speeds and the Debye temperature. The hydrostatic bulk modulus is a single crystal's, in the limit of zero pressure. The minimum conductivity is Cahill's estimate of what vibrations alone would carry in the same solid fully disordered, at high temperature, and isn't the crystal's.", "An elastically stable crystal can still have unstable vibrations.", "The remaining notes are on the crystal's structure and ground state.", "The gap in r²SCAN is typically 20 to 30% too narrow, by our tests."], "values": {"bulk_modulus_GPa": 61.1, "shear_modulus_GPa": 31.2, "young_modulus_GPa": 80.0, "poisson_ratio": 0.28, "elastically_stable": true, "elastic_constants_GPa": {"C11": 110, "C12": 39.5, "C13": 44.5, "C33": 78.3, "C44": 33.7, "C14": 2.1, "C15": 2.0}, "density_g_per_cm3": 4.3, "hydrostatic_bulk_modulus_GPa": 60.5, "bulk_modulus_bounds_GPa": [60.5, 61.8], "shear_modulus_bounds_GPa": [30.5, 31.9], "universal_anisotropy_index": 0.26, "bulk_over_shear_modulus": 1.96, "young_moduli_along_x_y_z_GPa": [82.4, 82.4, 51.9], "linear_compressibilities_along_x_y_z_per_TPa": [4.35, 4.35, 7.83], "longitudinal_sound_speed_km_per_s": 4.89, "transverse_sound_speed_km_per_s": 2.69, "mean_sound_speed_km_per_s": 3.0, "debye_temperature_K": 311, "minimum_lattice_thermal_conductivity_W_per_m_K": 0.69}, "structure": {"cell": {"a": 10.289, "c": 5.936}, "sites": [["La", "3d", 0.102, 0.2993, 0], ["La", "3d", 0.4598, 0.4321, 0.5129], ["Al", "1a", 0, 0, 0.586], ["Al", "1b", "1/3", "2/3", 0.7409], ["Ge", "1c", "2/3", "1/3", 0.0893], ["S", "1a", 0, 0, 0.2146], ["S", "1c", "2/3", "1/3", 0.7216], ["S", "3d", 0.1026, 0.5805, 0.9676], ["S", "3d", 0.1825, 0.4351, 0.512], ["S", "3d", 0.231, 0.1462, 0.7311], ["S", "3d", 0.4407, 0.1857, 0.2361]], "relaxed_in": "r²SCAN", "starting_structure": "a guess, made by putting other elements into another crystal's structure, and relaxing or resizing it with learned potentials"}, "ground_state": {"method": "r²SCAN", "program": "dft", "energy_above_hull_meV_per_atom": 1, "magnetic_order": "none"}, "run_times": {"this_property": ["r²SCAN relaxation in a fixed cell for the elastic constants, 5 runs (23 atoms, 36 k-points): from 36 s (4 steps) to 83 s (5 steps) on 16 vCPUs (AMD EPYC), summing to 5.3 min."]}}